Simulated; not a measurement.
{"formula": "CsYP2S7", "space_group": "P2_1/c", "property": "Bader charges", "method": {"name": "r²SCAN+rVV10, with Bader's analysis of the density", "program": "our DFT code", "known_error": "In our tests on over 100 crystals, our DFT code's and VASP's mean charges of an element differed by 0.01 e in the median, and by about 0.3 e at most, in perchlorates, where our DFT code's match a calculation with all the electrons."}, "notes": ["Sites are numbered by element in the order of the structure's list, and are given only where an element's atoms differ by 0.05 e or more.", "A Bader charge is not an oxidation state: in a salt it's usually smaller, and in an alloy it also counts how the atoms share the space.", "Our own script averages the atoms' charges, and gives any maximum of the density on a bond between two like atoms of a non-metal or metalloid to those atoms.", "The remaining notes are on the crystal's structure and ground state.", "The gap in r²SCAN+rVV10 is typically 20 to 30% too narrow, by our tests."], "structure": {"cell": {"a": 10, "b": 12.491, "c": 8.976, "beta": 91}, "sites": [["Cs", "4e", 0.1045, 0.1972, 0.1317], ["Y", "4e", 0.3643, 0.6424, 0.6031], ["P", "4e", 0.239, 0.6072, 0.9731], ["P", "4e", 0.3297, 0.0324, 0.7984], ["S", "4e", 0.1424, 0.5628, 0.7852], ["S", "4e", 0.1524, 0.7094, 0.1146], ["S", "4e", 0.1844, 0.5326, 0.422], ["S", "4e", 0.2673, 0.0472, 0.571], ["S", "4e", 0.3615, 0.1879, 0.8538], ["S", "4e", 0.4149, 0.6766, 0.9176], ["S", "4e", 0.4982, 0.5567, 0.3207]], "relaxed_in": "r²SCAN+rVV10", "starting_structure": "a guess, made by putting other elements into another crystal's structure, and relaxing or resizing it with learned potentials"}, "values": {"mean_charges_e": {"Cs": 0.84, "Y": 2.05, "P": 1.65, "S": -0.88}, "charges_of_unlike_sites_e": {"P1": 1.68, "P2": 1.62, "S1": -0.93, "S2": -0.94, "S3": -0.96, "S4": -0.62, "S5": -0.9, "S6": -0.93, "S7": -0.92}, "mean_basin_volumes_Å3": {"Cs": 37.4, "Y": 14.7, "P": 10.0, "S": 29.7}}, "ground_state": {"method": "r²SCAN+rVV10", "program": "our DFT code", "energy_above_hull_meV_per_atom": 0, "magnetic_order": "none"}, "run_times": {"this_property": ["Our DFT code, r²SCAN+rVV10 single point with Bader charges (44 atoms, 36 k-points): 40 s on 16 vCPUs (Intel Xeon)."]}}